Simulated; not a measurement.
{"material": "P6₃/mmc LaSeF(10-10) on F-43m ZnSe(110)", "family": "junctions of semiconductors and insulators", "design": {"substrate": "ZnSe", "film": "LaSeF", "fit": 1}, "method": "One abrupt interface between two stoichiometric slabs in vacuum, at 0 K, with the film strained to the substrate. Indices are on the axes of each space group's standard setting. Each crystal was relaxed beforehand in r²SCAN+rVV10 in VASP. The learned potential PET-MAD ranked its faces and endings, and with D3 chose the arrangement, and but for magnetic metals and some other magnets set the film's thinning and inner displacements and each slab's far face, which DFT holds as they are. r²SCAN+rVV10 in our DFT code (PAW, 480 eV, dipole correction) relaxed up to 6 Å on each side of the interface, and the same atoms of each slab alone, for up to three pairs of endings. The values are those of the pair with the highest work of separation less the cost of its two cuts, which is the potential's less what the bare slabs gain in DFT. Band edges are those of the unstrained bulk crystals in HSE06, plus any spin–orbit shift from r²SCAN in VASP, lined up by the atoms' potentials in each slab's middle, and followed to the interface along any field there.", "check_against_measurements": {"summary": "The valence offsets were compared with published measurements on 103 pairs, whatever face was measured, and the conduction offsets on 40, many of them derived from measured gaps. They were 0.91 and 0.93 eV off (root mean square). Half of the valence offsets were within 0.38 eV, but 19 missed by over 1 eV, and the worst by 3.9 eV. Sorted afterwards, those with a face that is said to be made neutral by a partly filled plane, or with a warning of a field, did no better than predicting no change, and those with a gap of over 6 eV were about 1.2 eV off. The work and the dipole are unchecked. About a fifth of the library was added after this comparison: most of its magnets, ordered alloys and semimetals, every crystal of over 24 atoms, and those with Pr, Nd or a noble gas.", "properties": {"valence offset": {"bar": "missed, with a mean error in a change of 0.92 eV, against a bar of 0.35 and 1.76 for predicting no change", "least_change_taken_as_resolved": "0.95 eV"}, "conduction offset": {"bar": "missed, with a mean error in a change of 0.70 eV, against a bar of 0.35 and 1.42 for predicting no change", "least_change_taken_as_resolved": "0.95 eV"}}}, "known_limit": "Our DFT code often warns that a k-mesh, which is shifted off Γ, lacks the crystal's symmetry. For 107 bulk crystals with that warning, the HSE06 gaps were within 0.1 eV of VASP's. Its effect on the slabs is untested.", "warnings": ["Nothing tests how far the two crystals would react in time, or whether this interface could be grown. Other faces, endings or oxygen contents can give very different values."], "caution": "Some of these results are doubtful; see the notes after them.", "substrate": {"formula": "ZnSe", "space_group": "F-43m", "lattice_lengths_A": [5.645, 5.645, 5.645], "face": "(110)", "cells_in_the_ending": 1, "outer_planes_before_relaxing": "ZnSe, ZnSe at 2.0 Å", "on_the_relaxed_bare_face": "each element's outermost atom lies at a depth of 0.0 Å for Se and 0.6 Å for Zn", "hse06_gap_eV": 2.34, "r2scan_rvv10_gap_without_spin_orbit_coupling_eV": 1.87, "spin_orbit_coupling_included": true, "bare_ionisation_energy_eV": 6.18, "bare_electron_affinity_eV": 3.83}, "film": {"formula": "LaSeF", "space_group": "P6_3/mmc", "lattice_lengths_A": [4.205, 4.205, 8.193], "face": "(10-10)", "cells_in_the_ending": 1, "outer_planes_before_relaxing": "F, La at 1.2 Å, Se₂ at 2.4 Å", "on_the_relaxed_bare_face": "each element's outermost atom lies at a depth of 0.0 Å for F, 1.2 Å for La and 2.4 Å for Se", "note": "The lattice lengths are the unstrained crystal's, and the bare levels the strained film's.", "hse06_gap_eV": 2.45, "r2scan_rvv10_gap_without_spin_orbit_coupling_eV": 2.08, "spin_orbit_coupling_included": true, "bare_ionisation_energy_eV": 5.44, "bare_electron_affinity_eV": 2.99}, "fit": "4 cells of LaSeF(10-10) on 6 of ZnSe(110), with [0001] along [1-10], in 135.2 Å² and 240 atoms; the film is strained by +0.7% and −2.6% in the plane and +0.5% along its normal", "values": {"valence_offset_eV": 0.09, "conduction_offset_eV": 0.2, "work_of_separation_J_per_m2": 0.36, "shortest_distance_across_A": 1.95, "interface_dipole_eV": -0.65, "alignment": "between types I and II, as the two valence edges are nearly level"}, "standard_errors": {}, "definitions": {"valence_offset_eV": "The film's valence edge less the substrate's.", "conduction_offset_eV": "The film's conduction edge less the substrate's.", "work_of_separation_J_per_m2": "The energy to part the interface into two relaxed slabs, with the film still strained.", "shortest_distance_across_A": "The shortest distance between an atom of the substrate and one of the film.", "interface_dipole_eV": "How far joining raises the film's levels against the substrate's, from where a common vacuum level puts them."}, "search": ["the learned potential PET-MAD, with D3's dispersion, relaxed 32 placings, and has a work of separation of 0.39 J/m² for this one", "ZnSe ends, before relaxing and in one cell of its face, in ZnSe, ZnSe at 2.0 Å", "LaSeF ends, before relaxing and in one cell of its face, in F, La at 1.2 Å, Se₂ at 2.4 Å"], "other_endings": [], "bonding": "shortest distance across 1.95 Å (F–Zn, the film's atom first); contacts within 1.17 times their covalent radii and 0.7 Å of both atoms' shortest: F–Zn 1.5 per nm² at 1.95–2.06 Å, La–Se 3.0 per nm² at 3.40–3.59 Å", "structure": {"cell_A": [[7.983, 0.0, 0.0], [0.0, 16.934, 0.0], [0.0, 0.0, 53.76]], "symbols": "Zn Se Zn Se Zn Se Zn Se Zn Se Zn Se Zn Se Zn Se Zn Se Zn Se Zn Se Zn Se Zn Se Zn Se Zn Se Zn Se Zn Se Zn Se Zn Se Zn Se Zn Se Zn Se Zn Se Zn Se Zn Se Zn Se Zn Se Zn Se Zn Se Zn Se Zn Se Zn Se Zn Se Zn Se Zn Se Zn Se Zn Se Zn Se Zn Se Zn Se Zn Se Zn Se Zn Se Zn Se Zn Se Zn Se Zn Se Zn Se Zn Se Zn Se Zn Se Zn Se Zn Se Zn Se Zn Se Zn Se Zn Se Zn Se Zn Se Zn Se F La Se Se La F La F Se Se La F La F Se Se La F La F Se Se La F La F Se Se La F F La Se Se La F La F Se Se La F La F Se Se La F La F Se Se La F La F Se Se La F F La Se Se La F La F Se Se La F La F Se Se La F La F Se Se La F La F Se Se La F F La Se Se La F La F Se Se La F La F Se Se La F La F Se Se La F La F Se Se La F", "substrate_atoms": 120, "positions_from_the_learned_potential_A": [[1.99, 3.24, 7.85], [3.99, 4.36, 7.22], [0.0, 16.92, 9.29], [2.0, 1.41, 9.39], [2.0, 2.83, 11.38], [0.0, 4.25, 11.34], [0.0, 0.0, 13.35], [2.0, 1.41, 13.35], [2.0, 2.82, 15.35], [0.0, 4.23, 15.35], [0.0, 0.0, 17.35], [2.0, 1.41, 17.35], [2.0, 2.82, 19.34], [0.0, 4.23, 19.34], [0.0, 0.01, 21.32], [1.99, 1.43, 21.35], [2.01, 2.81, 23.38], [0.0, 4.22, 23.31], [0.0, 0.5, 25.01], [2.05, 1.63, 25.51], [1.99, 8.88, 7.85], [3.99, 10.0, 7.22], [0.0, 5.63, 9.29], [2.0, 7.05, 9.39], [2.0, 8.48, 11.38], [0.0, 9.9, 11.34], [0.0, 5.64, 13.35], [2.0, 7.06, 13.35], [2.0, 8.47, 15.35], [0.0, 9.88, 15.35], [0.0, 5.64, 17.35], [2.0, 7.06, 17.35], [2.0, 8.47, 19.34], [0.0, 9.88, 19.34], [0.0, 5.65, 21.31], [1.99, 7.07, 21.37], [2.03, 8.4, 23.45], [7.98, 9.76, 23.29], [7.98, 5.93, 24.97], [2.01, 7.07, 25.51], [1.99, 14.53, 7.85], [3.99, 15.65, 7.22], [0.0, 11.28, 9.29], [2.0, 12.7, 9.39], [2.0, 14.12, 11.38], [0.0, 15.54, 11.34], [0.0, 11.29, 13.35], [2.0, 12.7, 13.35], [2.0, 14.11, 15.35], [0.0, 15.52, 15.35], [0.0, 11.29, 17.35], [2.0, 12.7, 17.35], [2.0, 14.11, 19.34], [0.0, 15.52, 19.34], [0.0, 11.27, 21.32], [1.98, 12.72, 21.36], [1.98, 14.16, 23.37], [7.98, 15.63, 23.4], [7.98, 11.65, 24.7], [1.95, 12.79, 25.38], [5.98, 3.24, 7.85], [7.98, 4.36, 7.22], [3.99, 16.92, 9.29], [5.99, 1.41, 9.39], [5.99, 2.83, 11.38], [3.99, 4.25, 11.34], [3.99, 0.0, 13.35], [5.99, 1.41, 13.35], [5.99, 2.82, 15.35], [3.99, 4.23, 15.35], [3.99, 0.0, 17.35], [5.99, 1.41, 17.35], [5.99, 2.82, 19.34], [3.99, 4.23, 19.34], [3.99, 0.04, 21.28], [6.0, 1.43, 21.35], [5.98, 2.81, 23.39], [4.0, 4.2, 23.23], [4.0, 0.28, 24.97], [5.95, 1.63, 25.52], [5.98, 8.88, 7.85], [7.98, 10.0, 7.22], [3.99, 5.63, 9.29], [5.99, 7.05, 9.39], [5.99, 8.48, 11.38], [3.99, 9.9, 11.34], [3.99, 5.64, 13.35], [5.99, 7.06, 13.35], [5.99, 8.47, 15.35], [3.99, 9.88, 15.35], [3.99, 5.64, 17.35], [5.99, 7.06, 17.35], [5.99, 8.47, 19.34], [3.99, 9.88, 19.34], [3.99, 5.67, 21.29], [5.99, 7.07, 21.37], [5.95, 8.39, 23.45], [3.99, 9.84, 23.3], [3.99, 5.72, 25.04], [5.97, 7.07, 25.52], [5.98, 14.53, 7.85], [7.98, 15.65, 7.22], [3.99, 11.28, 9.29], [5.99, 12.7, 9.39], [5.99, 14.12, 11.38], [3.99, 15.54, 11.34], [3.99, 11.29, 13.35], [5.99, 12.7, 13.35], [5.99, 14.11, 15.35], [3.99, 15.52, 15.35], [3.99, 11.29, 17.35], [5.99, 12.7, 17.35], [5.99, 14.11, 19.34], [3.99, 15.52, 19.34], [4.0, 11.3, 21.31], [6.0, 12.72, 21.36], [6.0, 14.16, 23.37], [3.99, 15.55, 23.24], [3.99, 11.77, 24.7], [6.03, 12.79, 25.38], [7.96, 8.88, 46.54], [7.96, 6.77, 45.33], [5.92, 8.9, 44.17], [2.01, 8.9, 44.16], [3.97, 6.78, 42.94], [7.95, 6.78, 42.96], [7.96, 4.67, 41.75], [3.97, 4.66, 41.7], [5.96, 6.78, 40.51], [1.97, 6.78, 40.51], [3.97, 8.9, 39.29], [7.96, 8.9, 39.29], [7.96, 6.78, 38.07], [3.97, 6.78, 38.07], [5.96, 8.9, 36.85], [1.97, 8.9, 36.85], [3.97, 6.78, 35.63], [7.96, 6.78, 35.63], [7.96, 4.66, 34.41], [3.97, 4.66, 34.41], [5.97, 6.76, 33.18], [1.97, 6.76, 33.18], [3.97, 8.86, 31.97], [7.96, 8.88, 32.0], [7.96, 6.77, 30.73], [3.96, 6.78, 30.69], [5.99, 4.69, 29.43], [1.93, 4.69, 29.42], [3.97, 6.96, 28.25], [3.98, 4.75, 26.89], [7.96, 13.12, 46.54], [7.96, 11.0, 45.33], [5.92, 13.13, 44.17], [2.01, 13.13, 44.16], [3.97, 11.01, 42.94], [7.95, 11.02, 42.96], [7.96, 8.9, 41.75], [3.97, 8.9, 41.7], [5.96, 11.01, 40.51], [1.97, 11.01, 40.51], [3.97, 13.13, 39.29], [7.96, 13.13, 39.29], [7.96, 11.01, 38.07], [3.97, 11.01, 38.07], [5.96, 13.13, 36.85], [1.97, 13.13, 36.85], [3.97, 11.01, 35.63], [7.96, 11.01, 35.63], [7.96, 8.9, 34.41], [3.97, 8.9, 34.41], [5.97, 11.0, 33.22], [1.96, 11.0, 33.22], [3.97, 13.12, 32.02], [7.96, 13.14, 32.04], [7.96, 11.01, 30.79], [3.96, 10.99, 30.84], [6.01, 8.89, 29.56], [1.92, 8.89, 29.55], [3.97, 10.97, 28.49], [3.98, 9.11, 27.12], [7.96, 0.42, 46.54], [7.96, 15.24, 45.33], [5.92, 0.43, 44.17], [2.01, 0.43, 44.16], [3.97, 15.25, 42.94], [7.95, 15.25, 42.96], [7.96, 13.13, 41.75], [3.97, 13.13, 41.7], [5.96, 15.25, 40.51], [1.97, 15.25, 40.51], [3.97, 0.43, 39.29], [7.96, 0.43, 39.29], [7.96, 15.25, 38.07], [3.97, 15.25, 38.07], [5.96, 0.43, 36.85], [1.97, 0.43, 36.85], [3.97, 15.25, 35.63], [7.96, 15.25, 35.63], [7.96, 13.13, 34.41], [3.97, 13.13, 34.41], [5.98, 15.27, 33.21], [1.96, 15.27, 33.21], [3.97, 0.47, 31.93], [7.96, 0.45, 31.94], [7.96, 15.26, 30.75], [3.96, 15.25, 30.86], [6.03, 13.1, 29.66], [1.9, 13.1, 29.64], [3.97, 15.03, 28.5], [3.99, 12.98, 27.38], [7.96, 4.65, 46.54], [7.96, 2.54, 45.33], [5.92, 4.66, 44.17], [2.01, 4.66, 44.16], [3.97, 2.55, 42.94], [7.95, 2.55, 42.96], [7.96, 0.43, 41.75], [3.97, 0.43, 41.7], [5.96, 2.55, 40.51], [1.97, 2.55, 40.51], [3.97, 4.66, 39.29], [7.96, 4.66, 39.29], [7.96, 2.55, 38.07], [3.97, 2.55, 38.07], [5.96, 4.66, 36.85], [1.97, 4.66, 36.85], [3.97, 2.55, 35.63], [7.96, 2.55, 35.63], [7.96, 0.43, 34.41], [3.97, 0.43, 34.41], [5.97, 2.56, 33.16], [1.96, 2.56, 33.16], [3.97, 4.69, 31.93], [7.96, 4.65, 31.94], [7.96, 2.54, 30.67], [3.96, 2.6, 30.7], [5.95, 0.45, 29.42], [1.98, 0.45, 29.41], [3.96, 2.73, 28.31], [4.01, 15.98, 26.49]], "relaxed_positions_A": [[1.99, 3.24, 7.85], [3.99, 4.36, 7.22], [0.0, 16.92, 9.29], [2.0, 1.41, 9.39], [2.0, 2.83, 11.38], [0.0, 4.25, 11.34], [0.0, 0.0, 13.35], [2.0, 1.41, 13.35], [2.0, 2.82, 15.35], [0.0, 4.23, 15.35], [0.0, 0.0, 17.35], [2.0, 1.41, 17.35], [2.0, 2.82, 19.34], [0.0, 4.23, 19.34], [-0.0, 0.01, 21.33], [1.99, 1.43, 21.35], [2.01, 2.81, 23.41], [-0.0, 4.22, 23.31], [-0.0, 0.5, 25.03], [2.04, 1.63, 25.53], [1.99, 8.88, 7.85], [3.99, 10.0, 7.22], [0.0, 5.63, 9.29], [2.0, 7.05, 9.39], [2.0, 8.48, 11.38], [0.0, 9.9, 11.34], [0.0, 5.64, 13.35], [2.0, 7.06, 13.35], [2.0, 8.47, 15.35], [0.0, 9.88, 15.35], [0.0, 5.64, 17.35], [2.0, 7.06, 17.35], [2.0, 8.47, 19.34], [0.0, 9.88, 19.34], [-0.0, 5.66, 21.32], [1.99, 7.07, 21.37], [2.03, 8.39, 23.47], [7.98, 9.75, 23.28], [7.98, 5.93, 24.98], [2.01, 7.06, 25.52], [1.99, 14.53, 7.85], [3.99, 15.65, 7.22], [0.0, 11.28, 9.29], [2.0, 12.7, 9.39], [2.0, 14.12, 11.38], [0.0, 15.54, 11.34], [0.0, 11.29, 13.35], [2.0, 12.7, 13.35], [2.0, 14.11, 15.35], [0.0, 15.52, 15.35], [0.0, 11.29, 17.35], [2.0, 12.7, 17.35], [2.0, 14.11, 19.34], [0.0, 15.52, 19.34], [-0.0, 11.28, 21.33], [1.98, 12.72, 21.36], [1.98, 14.17, 23.38], [7.98, 15.63, 23.4], [7.98, 11.64, 24.69], [1.93, 12.79, 25.37], [5.98, 3.24, 7.85], [7.98, 4.36, 7.22], [3.99, 16.92, 9.29], [5.99, 1.41, 9.39], [5.99, 2.83, 11.38], [3.99, 4.25, 11.34], [3.99, 0.0, 13.35], [5.99, 1.41, 13.35], [5.99, 2.82, 15.35], [3.99, 4.23, 15.35], [3.99, 0.0, 17.35], [5.99, 1.41, 17.35], [5.99, 2.82, 19.34], [3.99, 4.23, 19.34], [3.99, 0.04, 21.29], [5.99, 1.43, 21.35], [5.97, 2.81, 23.41], [3.99, 4.2, 23.24], [3.99, 0.28, 24.99], [5.94, 1.63, 25.53], [5.98, 8.88, 7.85], [7.98, 10.0, 7.22], [3.99, 5.63, 9.29], [5.99, 7.05, 9.39], [5.99, 8.48, 11.38], [3.99, 9.9, 11.34], [3.99, 5.64, 13.35], [5.99, 7.06, 13.35], [5.99, 8.47, 15.35], [3.99, 9.88, 15.35], [3.99, 5.64, 17.35], [5.99, 7.06, 17.35], [5.99, 8.47, 19.34], [3.99, 9.88, 19.34], [3.99, 5.68, 21.3], [5.99, 7.07, 21.37], [5.95, 8.39, 23.48], [3.99, 9.84, 23.31], [3.99, 5.69, 25.08], [5.96, 7.06, 25.52], [5.98, 14.53, 7.85], [7.98, 15.65, 7.22], [3.99, 11.28, 9.29], [5.99, 12.7, 9.39], [5.99, 14.12, 11.38], [3.99, 15.54, 11.34], [3.99, 11.29, 13.35], [5.99, 12.7, 13.35], [5.99, 14.11, 15.35], [3.99, 15.52, 15.35], [3.99, 11.29, 17.35], [5.99, 12.7, 17.35], [5.99, 14.11, 19.34], [3.99, 15.52, 19.34], [3.99, 11.3, 21.32], [6.0, 12.72, 21.36], [6.0, 14.16, 23.38], [3.99, 15.55, 23.24], [3.99, 11.76, 24.74], [6.04, 12.79, 25.38], [7.97, 8.89, 46.56], [7.96, 6.78, 45.35], [5.92, 8.91, 44.19], [2.01, 8.91, 44.18], [3.97, 6.79, 42.96], [7.96, 6.79, 42.98], [7.96, 4.67, 41.77], [3.97, 4.67, 41.72], [5.96, 6.79, 40.53], [1.98, 6.79, 40.53], [3.97, 8.9, 39.31], [7.96, 8.9, 39.31], [7.96, 6.79, 38.09], [3.97, 6.79, 38.09], [5.97, 8.9, 36.87], [1.98, 8.9, 36.87], [3.97, 6.79, 35.65], [7.96, 6.79, 35.65], [7.96, 4.67, 34.43], [3.97, 4.67, 34.43], [5.97, 6.77, 33.19], [1.97, 6.77, 33.19], [3.97, 8.87, 31.99], [7.96, 8.88, 32.02], [7.96, 6.78, 30.76], [3.97, 6.79, 30.7], [6.0, 4.71, 29.42], [1.94, 4.71, 29.41], [3.97, 6.97, 28.29], [3.98, 4.72, 26.89], [7.97, 13.13, 46.56], [7.96, 11.01, 45.35], [5.92, 13.14, 44.19], [2.01, 13.14, 44.18], [3.97, 11.02, 42.96], [7.96, 11.02, 42.98], [7.96, 8.91, 41.77], [3.97, 8.9, 41.72], [5.96, 11.02, 40.53], [1.98, 11.02, 40.53], [3.97, 13.14, 39.31], [7.96, 13.14, 39.31], [7.96, 11.02, 38.09], [3.97, 11.02, 38.09], [5.97, 13.14, 36.87], [1.98, 13.14, 36.87], [3.97, 11.02, 35.65], [7.96, 11.02, 35.65], [7.96, 8.9, 34.43], [3.97, 8.9, 34.43], [5.97, 11.0, 33.23], [1.97, 11.0, 33.23], [3.97, 13.13, 32.04], [7.97, 13.15, 32.06], [7.96, 11.02, 30.84], [3.97, 11.0, 30.85], [6.02, 8.9, 29.55], [1.92, 8.9, 29.54], [3.97, 10.99, 28.51], [3.98, 9.13, 27.14], [7.97, 0.42, 46.56], [7.96, 15.25, 45.35], [5.92, 0.44, 44.19], [2.01, 0.44, 44.18], [3.97, 15.26, 42.96], [7.96, 15.26, 42.98], [7.96, 13.14, 41.77], [3.97, 13.14, 41.72], [5.96, 15.26, 40.53], [1.98, 15.25, 40.53], [3.97, 0.44, 39.31], [7.96, 0.44, 39.31], [7.96, 15.25, 38.09], [3.97, 15.25, 38.09], [5.97, 0.44, 36.87], [1.98, 0.44, 36.87], [3.97, 15.25, 35.65], [7.96, 15.25, 35.65], [7.96, 13.14, 34.43], [3.97, 13.14, 34.43], [5.98, 15.28, 33.21], [1.96, 15.29, 33.21], [3.97, 0.47, 31.94], [7.96, 0.46, 31.94], [7.96, 15.26, 30.79], [3.97, 15.25, 30.87], [6.05, 13.1, 29.65], [1.9, 13.1, 29.64], [3.97, 15.04, 28.51], [3.98, 12.99, 27.38], [7.97, 4.66, 46.56], [7.96, 2.54, 45.35], [5.92, 4.67, 44.19], [2.01, 4.67, 44.18], [3.97, 2.56, 42.96], [7.96, 2.56, 42.98], [7.96, 0.44, 41.77], [3.97, 0.44, 41.72], [5.96, 2.55, 40.53], [1.98, 2.55, 40.53], [3.97, 4.67, 39.31], [7.96, 4.67, 39.31], [7.96, 2.55, 38.09], [3.97, 2.55, 38.09], [5.97, 4.67, 36.87], [1.98, 4.67, 36.87], [3.97, 2.55, 35.65], [7.96, 2.55, 35.65], [7.96, 0.44, 34.43], [3.97, 0.44, 34.43], [5.97, 2.56, 33.17], [1.97, 2.56, 33.17], [3.97, 4.69, 31.94], [7.96, 4.66, 31.95], [7.96, 2.55, 30.71], [3.97, 2.6, 30.7], [5.95, 0.46, 29.39], [1.99, 0.46, 29.39], [3.97, 2.72, 28.33], [3.99, 15.94, 26.48]], "largest_force_eV_per_A": 0.062}, "notes_on_the_results": {"warnings": ["The joined cell has rearranged, moving an atom of F in LaSeF by 1.6 Å, and another search could end elsewhere.", "The crystals have begun to react or mix, and the values include that. These atoms have lost at least half of their shortest bonds to their own crystal, and are bonded to the other: 1 F of LaSeF (from La to Zn)."]}, "run_times": ["structure search with the learned potential PET-MAD and D3 (240 atoms): 269 s on 16 vCPUs (Intel Xeon).", "r²SCAN+rVV10 potentials and edges of a bulk crystal in our DFT code, 2 runs (2 to 6 atoms): 5 to 6 s each on 16 vCPUs (AMD EPYC, Intel Xeon).", "HSE06 band edges of a bulk crystal in our DFT code, 2 runs (2 to 6 atoms): 6 to 10 s each on 16 vCPUs (AMD EPYC).", "r²SCAN+rVV10 relaxation of a slab in our DFT code, 3 runs (120 to 240 atoms): 92 to 1,498 s each on 16 vCPUs (AMD EPYC, Intel Xeon).", "r²SCAN+rVV10 single point of a slab in our DFT code (240 atoms): 269 s on 60 vCPUs (AMD EPYC).", "r²SCAN+rVV10 single point of a slab in our DFT code, 2 runs (120 atoms): 228 to 404 s each on 16 vCPUs (Intel Xeon)."]}